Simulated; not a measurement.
{"series": "Local modes of N_O–Sr_Hf in Hf₀.₅Zr₀.₅O₂ in hafnia's polar orthorhombic form, with Hf and Zr in alternate (001) planes, by charge", "what_changes": "the charge", "about": "These values are gathered from the members' own records, and the series may have further members that aren't given here. A pair of members is compared in the methods that have both. The methods disagree on it if two put it in opposite orders, each by more than any stated margin, and it's otherwise too close to tell if one is within that margin. Signs are counted likewise. A percentage is null where the mean size is within the margin. Agreement between methods doesn't show that they're right.", "quantities": [{"quantity": "the harmonic wavenumber of the highest local vibrational mode of the defect's light atoms and their neighbours, in cm⁻¹", "methods_and_checks": ["Plane-wave PAW DFT in VASP, by finite displacements, in cells of 64 to 224 sites. Each method relaxes the defect itself, on one fixed lattice. A mode counts as local only outside the host's phonon bands, so a defect with none may still vibrate faster than one whose mode lies in a gap between them. Another method's value is for the mode that is highest in r²SCAN, though it may not be that method's own highest. It's r²SCAN's value times their ratio, which may be from a smaller cell or fewer k-points. A small v is a vacancy. For modes of heavier atoms, r²SCAN passed a check against 45 measured lines in semiconductors, with none in an oxide. It found no mode for one. Its harmonic values of the rest were 2.0% off on average and 9% at worst, and its changes between defects in one host were 8% off, with the right sign in 269 of the 270 that were over 3%. HSE06 was about 2% off, and PBEsol and RPBE 3 to 4% too low."], "members": [{"member": "-1", "note": "In r²SCAN it lies 3% above the host's phonon bands, but so near them that the longest longitudinal optical waves, which the cell lacks, may reach it. The light atom with the largest share is N (44%), which is nearest to O at 1.53 Å and Zr at 2.11 Å.", "r²SCAN": 807.0, "HSE06": 864.0, "PBEsol": 819.0, "RPBE": 792.0}, {"member": "0", "note": "In r²SCAN it lies 29% above the host's phonon bands. The light atom with the largest share is N (53%), which is nearest to O at 1.39 Å and Hf at 2.17 Å.", "r²SCAN": 1012.0, "HSE06": 1088.0, "PBEsol": 1019.0, "RPBE": 992.0}, {"member": "+1", "note": "In r²SCAN it lies 17% above the host's phonon bands. The light atom with the largest share is N (57%), which is nearest to O at 1.47 Å and O at 1.47 Å.", "r²SCAN": 915.0, "HSE06": 972.0, "PBEsol": 900.0, "RPBE": 890.0}, {"member": "+2", "note": "In r²SCAN it lies 46% above the host's phonon bands. The light atom with the largest share is N (59%), which is nearest to O at 1.34 Å and O at 1.36 Å.", "r²SCAN": 1141.0, "HSE06": 1221.0, "PBEsol": 1125.0, "RPBE": 1096.0}], "agreement": {"margin": 10.0, "all methods": {"on_each_member's_sign": {"agree": 4, "disagree": 0}, "on_each_pair's_order": {"agree": 6, "disagree": 0}}, "HSE06 against r²SCAN": {"on_each_member's_sign": {"agree": 4, "disagree": 0}, "on_each_pair's_order": {"agree": 6, "disagree": 0}, "mean_difference": 67.5, "mean_absolute_difference_as_percent_of_the_mean_size": 7.0, "mean_absolute_difference_in_changes_between_members_as_percent_of_their_mean_size": 8.0}, "PBEsol against r²SCAN": {"on_each_member's_sign": {"agree": 4, "disagree": 0}, "on_each_pair's_order": {"agree": 6, "disagree": 0}, "mean_difference": -3.0, "mean_absolute_difference_as_percent_of_the_mean_size": 1.3, "mean_absolute_difference_in_changes_between_members_as_percent_of_their_mean_size": 9.6}, "RPBE against r²SCAN": {"on_each_member's_sign": {"agree": 4, "disagree": 0}, "on_each_pair's_order": {"agree": 6, "disagree": 0}, "mean_difference": -26.2, "mean_absolute_difference_as_percent_of_the_mean_size": 2.7, "mean_absolute_difference_in_changes_between_members_as_percent_of_their_mean_size": 8.6}}}]}